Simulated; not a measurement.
{"material": "R-3m RbErO₂(10-14) on P2/c GdTaO₄(010)", "family": "junctions of semiconductors and insulators", "design": {"substrate": "GdTaO4", "film": "RbErO2", "fit": 1}, "method": "One abrupt interface between two stoichiometric slabs in vacuum, at 0 K, with the film strained to the substrate. Indices are on the axes of each space group's standard setting. Each crystal was relaxed beforehand in r²SCAN+rVV10 in VASP. The learned potential PET-MAD ranked its faces and endings, and with D3 chose the arrangement, and but for magnetic metals and some other magnets set the film's thinning and inner displacements and each slab's far face, which DFT holds as they are. r²SCAN+rVV10 in our DFT code (PAW, 480 eV, dipole correction) relaxed up to 6 Å on each side of the interface, and the same atoms of each slab alone, for up to three pairs of endings. The values are those of the pair with the highest work of separation less the cost of its two cuts, which is the potential's less what the bare slabs gain in DFT. Band edges are those of the unstrained bulk crystals in HSE06, plus any spin–orbit shift from r²SCAN in VASP, lined up by the atoms' potentials in each slab's middle, and followed to the interface along any field there.", "check_against_measurements": {"summary": "The valence offsets were compared with published measurements on 103 pairs, whatever face was measured, and the conduction offsets on 40, many of them derived from measured gaps. They were 0.91 and 0.93 eV off (root mean square). Half of the valence offsets were within 0.38 eV, but 19 missed by over 1 eV, and the worst by 3.9 eV. Sorted afterwards, those with a face that is said to be made neutral by a partly filled plane, or with a warning of a field, did no better than predicting no change, and those with a gap of over 6 eV were about 1.2 eV off. The work and the dipole are unchecked. About a fifth of the library was added after this comparison: most of its magnets, ordered alloys and semimetals, every crystal of over 24 atoms, and those with Pr, Nd or a noble gas.", "properties": {"valence offset": {"bar": "missed, with a mean error in a change of 0.92 eV, against a bar of 0.35 and 1.76 for predicting no change", "least_change_taken_as_resolved": "0.95 eV"}, "conduction offset": {"bar": "missed, with a mean error in a change of 0.70 eV, against a bar of 0.35 and 1.42 for predicting no change", "least_change_taken_as_resolved": "0.95 eV"}}}, "known_limit": "Where our DFT code holds a lanthanide's 4f shell in the core, it uses pslibrary's PAW files with an added f projector. That projector was set by agreement with VASP, so a repeat in VASP isn't wholly independent.", "warnings": ["The 4f electrons of Gd and Er are held in the core, as for a trivalent atom, by pslibrary's PAW files with an added f projector that was set by agreement with VASP.", "Nothing tests how far the two crystals would react in time, or whether this interface could be grown. Other faces, endings or oxygen contents can give very different values."], "substrate": {"formula": "GdTaO4", "space_group": "P2/c", "lattice_lengths_A": [5.141, 5.462, 5.326], "face": "(010)", "cells_in_the_ending": 1, "outer_planes_before_relaxing": "O₂, Gd at 0.8 Å, Ta at 1.2 Å, O₂ at 1.9 Å", "on_the_relaxed_bare_face": "each element's outermost atom lies at a depth of 0.0 Å for O, 0.9 Å for Gd and 1.1 Å for Ta", "hse06_gap_eV": 5.6, "r2scan_rvv10_gap_without_spin_orbit_coupling_eV": 4.54, "spin_orbit_coupling_included": true, "bare_ionisation_energy_eV": 8.5, "bare_electron_affinity_eV": 2.89}, "film": {"formula": "RbErO2", "space_group": "R-3m", "lattice_lengths_A": [3.425, 3.425, 19.4], "face": "(10-14)", "cells_in_the_ending": 1, "outer_planes_before_relaxing": "RbErO, O at 0.5 Å, RbErO at 2.7 Å", "on_the_relaxed_bare_face": "each element's outermost atom lies at a depth of 0.0 Å for Rb, 0.2 Å for O and 0.5 Å for Er", "note": "The lattice lengths are the unstrained crystal's, and the bare levels the strained film's.", "hse06_gap_eV": 5.09, "r2scan_rvv10_gap_without_spin_orbit_coupling_eV": 4.09, "spin_orbit_coupling_included": true, "bare_ionisation_energy_eV": 4.91, "bare_electron_affinity_eV": -0.18}, "fit": "2 cells of RbErO₂(10-14) on 2 of GdTaO₄(010), with [1-210] along [101], in 54.4 Å² and 160 atoms; the film is strained by +4.3% and +0.4% in the plane and −1.4% along its normal", "values": {"valence_offset_eV": 1.47, "conduction_offset_eV": 0.95, "work_of_separation_J_per_m2": 0.92, "shortest_distance_across_A": 2.24, "interface_dipole_eV": -2.12, "alignment": "staggered (type II), with the lower conduction edge in GdTaO₄ and the higher valence edge in RbErO₂"}, "standard_errors": {}, "definitions": {"valence_offset_eV": "The film's valence edge less the substrate's.", "conduction_offset_eV": "The film's conduction edge less the substrate's.", "work_of_separation_J_per_m2": "The energy to part the interface into two relaxed slabs, with the film still strained.", "shortest_distance_across_A": "The shortest distance between an atom of the substrate and one of the film.", "interface_dipole_eV": "How far joining raises the film's levels against the substrate's, from where a common vacuum level puts them."}, "search": ["the learned potential PET-MAD, with D3's dispersion, relaxed 32 placings, and has a work of separation of 0.95 J/m² for this one", "GdTaO₄ ends, before relaxing and in one cell of its face, in O₂, Gd at 0.8 Å, Ta at 1.2 Å, O₂ at 1.9 Å", "RbErO₂ ends, before relaxing and in one cell of its face, in RbErO, O at 0.5 Å, RbErO at 2.7 Å", "the potential has no spin, and was given Y in place of Gd and Y in place of Er"], "other_endings": [], "bonding": "shortest distance across 2.24 Å (O–Gd, the film's atom first); contacts within 1.17 times their covalent radii and 0.7 Å of both atoms' shortest: O–Gd 1.8 per nm² at 2.24 Å, Er–O 3.7 per nm² at 2.43–2.49 Å, Rb–O 5.5 per nm² at 2.58–3.13 Å", "structure": {"cell_A": [[-4.522, 5.29, 0.0], [-5.76, -5.29, 0.0], [0.0, 0.0, 56.0]], "symbols": "O O Gd Ta O O O O Ta Gd O O O O Gd Ta O O O O Ta Gd O O O O Gd Ta O O O O Ta Gd O O O O Gd Ta O O O O Ta Gd O O O O Gd Ta O O O O Ta Gd O O O O Gd Ta O O O O Ta Gd O O O O Gd Ta O O O O Ta Gd O O O O Gd Ta O O O O Ta Gd O O O Rb Er O O Rb Er O O Rb Er O O Rb Er O O Rb Er O O Rb Er O O Rb Er O O Rb Er O O Rb Er O O Rb Er O O Rb Er O O Rb Er O O Rb Er O O Rb Er O O Rb Er O O Rb Er O", "substrate_atoms": 96, "positions_from_the_learned_potential_A": [[-8.85, -0.23, 7.5], [-6.88, -2.41, 7.5], [-4.99, 1.32, 8.46], [-7.87, -1.32, 8.61], [-3.48, 2.73, 9.35], [-6.49, -0.08, 9.35], [-6.85, -2.71, 10.15], [-3.75, 0.06, 10.15], [-2.42, 1.32, 10.84], [-4.68, 3.97, 11.19], [-1.23, 0.51, 12.03], [-3.6, 2.14, 12.02], [-9.05, -0.54, 12.92], [-6.68, -2.1, 12.92], [-4.99, 1.32, 13.74], [-7.87, -1.32, 14.14], [-3.44, 2.69, 14.85], [-6.53, -0.04, 14.85], [-6.84, -2.69, 15.53], [-3.75, 0.04, 15.53], [-2.42, 1.32, 16.25], [-4.68, 3.97, 16.64], [-1.23, 0.54, 17.47], [-3.6, 2.1, 17.47], [-9.05, -0.54, 18.38], [-6.68, -2.1, 18.38], [-4.99, 1.32, 19.2], [-7.87, -1.32, 19.6], [-3.44, 2.69, 20.32], [-6.53, -0.04, 20.32], [-6.84, -2.69, 20.99], [-3.75, 0.04, 20.99], [-2.42, 1.32, 21.71], [-4.68, 3.97, 22.1], [-1.23, 0.54, 22.93], [-3.6, 2.1, 22.93], [-9.06, -0.53, 23.87], [-6.68, -2.15, 23.81], [-5.0, 1.33, 24.63], [-7.84, -1.35, 25.01], [-3.41, 2.65, 25.74], [-6.56, -0.05, 25.65], [-6.79, -2.76, 26.47], [-3.76, 0.02, 26.65], [-2.42, 1.31, 27.22], [-4.67, 3.97, 27.37], [-1.31, 0.33, 28.38], [-3.3, 2.5, 28.38], [-3.71, -0.23, 7.5], [-6.27, 2.88, 7.5], [-5.61, -3.96, 8.46], [-2.73, -1.32, 8.61], [-4.1, -2.56, 9.35], [-1.35, -0.08, 9.35], [-6.23, 2.58, 10.15], [-8.89, 0.06, 10.15], [-7.56, 1.32, 10.84], [-5.3, -1.32, 11.19], [-6.38, 0.51, 12.03], [-4.22, -3.15, 12.02], [-3.91, -0.54, 12.92], [-6.07, 3.18, 12.92], [-5.61, -3.97, 13.74], [-2.73, -1.32, 14.14], [-4.06, -2.6, 14.85], [-1.39, -0.04, 14.85], [-6.22, 2.6, 15.53], [-8.89, 0.04, 15.53], [-7.56, 1.32, 16.25], [-5.3, -1.32, 16.64], [-6.38, 0.54, 17.47], [-4.22, -3.18, 17.47], [-3.91, -0.54, 18.38], [-6.07, 3.18, 18.38], [-5.61, -3.97, 19.2], [-2.73, -1.32, 19.6], [-4.06, -2.6, 20.32], [-1.39, -0.04, 20.32], [-6.22, 2.6, 20.99], [-8.89, 0.04, 20.99], [-7.56, 1.32, 21.71], [-5.3, -1.32, 22.1], [-6.38, 0.54, 22.93], [-4.22, -3.18, 22.93], [-3.93, -0.51, 23.88], [-6.09, 3.18, 23.82], [-5.59, -3.97, 24.64], [-2.74, -1.34, 25.03], [-4.01, -2.66, 25.68], [-1.4, -0.05, 25.74], [-6.1, 2.57, 26.4], [-8.91, 0.06, 26.58], [-7.47, 1.33, 27.15], [-5.4, -1.5, 27.69], [-6.32, 0.42, 28.23], [-3.67, -2.74, 28.3], [-6.24, 0.5, 48.24], [-9.14, 0.05, 48.5], [-6.32, 2.73, 48.0], [-1.73, -0.2, 47.92], [-6.15, 2.88, 45.82], [-6.8, -0.17, 45.65], [-3.84, 2.57, 45.65], [-9.62, -0.42, 45.41], [-3.78, 2.64, 43.32], [-6.65, 2.29, 43.09], [-9.53, -0.36, 43.09], [-4.99, -3.36, 42.86], [-9.5, -0.24, 40.82], [-4.34, 2.05, 40.6], [-7.22, -0.6, 40.6], [-7.21, 1.69, 40.37], [-7.19, -0.48, 38.33], [-4.3, 4.45, 38.1], [-7.17, 1.8, 38.1], [-2.64, -1.2, 37.88], [-7.14, 1.92, 35.84], [-7.75, -1.08, 35.61], [-4.87, 1.56, 35.61], [-4.85, 3.85, 35.38], [-4.78, 1.64, 33.32], [-7.66, 1.32, 33.0], [-4.77, 3.94, 33.06], [-5.98, -4.32, 32.82], [-4.74, 3.98, 30.73], [-5.29, 1.27, 30.45], [-8.24, -1.66, 30.52], [-8.33, 0.52, 30.52], [-3.98, -2.14, 48.24], [-6.88, -2.59, 48.5], [-4.05, 0.09, 48.0], [-3.99, 2.44, 47.92], [-3.89, 0.24, 45.82], [-4.54, -2.82, 45.65], [-1.58, -0.07, 45.65], [-7.36, -3.07, 45.41], [-1.52, 0.0, 43.32], [-4.39, -0.35, 43.09], [-7.26, -3.0, 43.09], [-7.25, -0.72, 42.86], [-7.24, -2.89, 40.82], [-2.08, -0.6, 40.6], [-4.96, -3.24, 40.6], [-4.94, -0.96, 40.37], [-4.93, -3.13, 38.33], [-2.04, 1.81, 38.1], [-4.91, -0.84, 38.1], [-4.9, 1.44, 37.88], [-4.88, -0.73, 35.84], [-5.49, -3.73, 35.61], [-2.61, -1.09, 35.61], [-2.59, 1.2, 35.38], [-2.51, -1.03, 33.32], [-5.36, -1.27, 32.96], [-2.49, 1.31, 33.09], [-8.24, -1.68, 32.83], [-2.41, 1.38, 30.94], [-2.96, -1.31, 30.42], [-5.94, -4.3, 30.51], [-6.07, -2.07, 29.72]], "relaxed_positions_A": [[-8.85, -0.23, 7.5], [-6.88, -2.41, 7.5], [-4.99, 1.32, 8.46], [-7.87, -1.32, 8.61], [-3.48, 2.73, 9.35], [-6.49, -0.08, 9.35], [-6.85, -2.71, 10.15], [-3.75, 0.06, 10.15], [-2.42, 1.32, 10.84], [-4.68, 3.97, 11.19], [-1.23, 0.51, 12.03], [-3.6, 2.14, 12.02], [-9.05, -0.54, 12.92], [-6.68, -2.1, 12.92], [-4.99, 1.32, 13.74], [-7.87, -1.32, 14.14], [-3.44, 2.69, 14.85], [-6.53, -0.04, 14.85], [-6.84, -2.69, 15.53], [-3.75, 0.04, 15.53], [-2.42, 1.32, 16.25], [-4.68, 3.97, 16.64], [-1.23, 0.54, 17.47], [-3.6, 2.1, 17.47], [-9.05, -0.54, 18.38], [-6.68, -2.1, 18.38], [-4.99, 1.32, 19.2], [-7.87, -1.32, 19.6], [-3.44, 2.69, 20.32], [-6.53, -0.04, 20.32], [-6.84, -2.69, 20.99], [-3.75, 0.04, 20.99], [-2.42, 1.32, 21.71], [-4.68, 3.97, 22.1], [-1.23, 0.54, 22.93], [-3.6, 2.1, 22.93], [-9.06, -0.54, 23.89], [-6.7, -2.14, 23.83], [-4.99, 1.33, 24.68], [-7.84, -1.34, 25.05], [-3.41, 2.66, 25.78], [-6.58, -0.03, 25.68], [-6.79, -2.74, 26.47], [-3.76, 0.03, 26.66], [-2.42, 1.33, 27.23], [-4.68, 3.98, 27.51], [-1.32, 0.4, 28.43], [-3.26, 2.49, 28.44], [-3.71, -0.23, 7.5], [-6.27, 2.88, 7.5], [-5.61, -3.96, 8.46], [-2.73, -1.32, 8.61], [-4.1, -2.56, 9.35], [-1.35, -0.08, 9.35], [-6.23, 2.58, 10.15], [-8.89, 0.06, 10.15], [-7.56, 1.32, 10.84], [-5.3, -1.32, 11.19], [-6.38, 0.51, 12.03], [-4.22, -3.15, 12.02], [-3.91, -0.54, 12.92], [-6.07, 3.18, 12.92], [-5.61, -3.97, 13.74], [-2.73, -1.32, 14.14], [-4.06, -2.6, 14.85], [-1.39, -0.04, 14.85], [-6.22, 2.6, 15.53], [-8.89, 0.04, 15.53], [-7.56, 1.32, 16.25], [-5.3, -1.32, 16.64], [-6.38, 0.54, 17.47], [-4.22, -3.18, 17.47], [-3.91, -0.54, 18.38], [-6.07, 3.18, 18.38], [-5.61, -3.97, 19.2], [-2.73, -1.32, 19.6], [-4.06, -2.6, 20.32], [-1.39, -0.04, 20.32], [-6.22, 2.6, 20.99], [-8.89, 0.04, 20.99], [-7.56, 1.32, 21.71], [-5.3, -1.32, 22.1], [-6.38, 0.54, 22.93], [-4.22, -3.18, 22.93], [-3.92, -0.52, 23.9], [-6.09, 3.18, 23.84], [-5.6, -3.97, 24.69], [-2.73, -1.34, 25.08], [-4.01, -2.67, 25.72], [-1.41, -0.04, 25.78], [-6.11, 2.59, 26.44], [-8.91, 0.05, 26.64], [-7.48, 1.34, 27.2], [-5.4, -1.5, 27.74], [-6.28, 0.46, 28.26], [-3.64, -2.71, 28.35], [-6.24, 0.51, 48.15], [-9.14, 0.06, 48.4], [-6.31, 2.74, 47.9], [-1.73, -0.2, 47.82], [-6.15, 2.89, 45.73], [-6.8, -0.17, 45.55], [-3.84, 2.58, 45.56], [-9.62, -0.42, 45.32], [-3.78, 2.65, 43.22], [-6.64, 2.3, 43.0], [-9.52, -0.35, 43.0], [-4.99, -3.35, 42.77], [-9.49, -0.24, 40.73], [-4.34, 2.05, 40.5], [-7.22, -0.59, 40.5], [-7.2, 1.69, 40.28], [-7.19, -0.48, 38.23], [-4.29, 4.46, 38.01], [-7.17, 1.81, 38.01], [-2.63, -1.19, 37.78], [-7.14, 1.92, 35.74], [-7.75, -1.08, 35.51], [-4.86, 1.57, 35.51], [-4.85, 3.85, 35.29], [-4.77, 1.66, 33.26], [-7.68, 1.3, 32.94], [-4.79, 3.94, 33.03], [-6.01, -4.35, 32.76], [-4.76, 3.96, 30.65], [-5.27, 1.27, 30.49], [-8.27, -1.69, 30.53], [-8.39, 0.48, 30.44], [-3.98, -2.14, 48.15], [-6.88, -2.59, 48.4], [-4.05, 0.09, 47.9], [-3.99, 2.45, 47.82], [-3.88, 0.24, 45.73], [-4.54, -2.81, 45.55], [-1.58, -0.06, 45.56], [-7.36, -3.06, 45.32], [-1.52, 0.01, 43.22], [-4.38, -0.35, 43.0], [-7.26, -3.0, 43.0], [-7.25, -0.71, 42.77], [-7.23, -2.88, 40.73], [-2.08, -0.59, 40.5], [-4.95, -3.24, 40.5], [-4.94, -0.95, 40.28], [-4.93, -3.12, 38.23], [-2.03, 1.81, 38.01], [-4.91, -0.84, 38.01], [-4.9, 1.45, 37.78], [-4.88, -0.72, 35.74], [-5.49, -3.72, 35.51], [-2.6, -1.08, 35.51], [-2.59, 1.21, 35.29], [-2.5, -1.01, 33.26], [-5.37, -1.27, 32.94], [-2.5, 1.31, 33.05], [-8.28, -1.69, 32.76], [-2.43, 1.36, 30.92], [-2.97, -1.31, 30.48], [-5.98, -4.32, 30.52], [-6.11, -2.1, 29.78]], "largest_force_eV_per_A": 0.047}, "run_times": ["structure search with the learned potential PET-MAD and D3 (160 atoms): 234 s on 16 vCPUs (AMD EPYC).", "r²SCAN+rVV10 potentials and edges of a bulk crystal in our DFT code (12 atoms): 5 s on 16 vCPUs (AMD EPYC).", "HSE06 band edges of a bulk crystal in our DFT code, 2 runs (4 to 12 atoms): 30 to 31 s each on 16 vCPUs (AMD EPYC, Intel Xeon).", "r²SCAN+rVV10 potentials and edges of a bulk crystal in our DFT code (4 atoms): 5 s on 16 vCPUs (AMD EPYC).", "r²SCAN+rVV10 relaxation of a slab in our DFT code, 2 runs (96 to 160 atoms): 134 to 1,748 s each on 16 vCPUs (AMD EPYC, Intel Xeon).", "r²SCAN+rVV10 single point of a slab in our DFT code, 2 runs (96 to 160 atoms): 223 to 1,622 s each on 16 vCPUs (AMD EPYC, Intel Xeon).", "r²SCAN+rVV10 relaxation of a slab in our DFT code (64 atoms): 103 s on 16 vCPUs (Intel Xeon).", "r²SCAN+rVV10 single point of a slab in our DFT code (64 atoms): 101 s on 16 vCPUs (Intel Xeon)."]}